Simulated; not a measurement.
{"series": "Wet etching by HF₂⁻, with no further water molecules: SiF₃ bound to SiH₃ through a bridge", "what_changes": "the bridge", "about": "These values are gathered from the members' own records, and the series may have further members that aren't given here. A pair of members is compared in the methods that have both. The methods disagree on it if two put it in opposite orders, each by more than any stated margin, and it's otherwise too close to tell if one is within that margin. Signs are counted likewise. A percentage is null where the mean size is within the margin. Agreement between methods doesn't show that they're right.", "quantities": [{"quantity": "the free-energy barrier at 25 °C, in kJ/mol, as the largest rise from the separate reactants, their complex or an intermediate", "methods_and_checks": ["Each cluster is a free molecule, whose name gives the bond that breaks after a dash, or as atoms 1 and 2 of its SMILES, and one step's rate isn't a film's etch rate. The functionals' values are def2-TZVPD single points by PySCF 2.15.1, in SMD water unless another continuum is named, on B3LYP-D4's structures, which a learned potential proposed, and with B3LYP-D4's vibrations. Any CCSD(T) is Psi4 1.11's DLPNO, with MP2's correction to the basis limit and ωB97M-V's solvation. The separate reactants are the cluster alone, and the etchant with its waters, each at 1 mol/L but for water, which is pure. Every method's barrier is along the path whose top is the lowest found by ωB97M-V, though it may start from a minimum beside that path, and every method's highest free energy is on that same path, which needn't be the lowest by the other methods. These calculations missed their check against measurements. ωB97M-V's barriers are 13 kJ/mol (17%) off on average for molecules in water, and order 49 of 53 clearly different pairs rightly, but its differences are about as far off as the measured ones are large. Against films' etch rates it's 27 kJ/mol (30%) off for Si, Ge and their compounds, and 44 (54%) too low for metals' oxides. It orders only 24 of 35 clear pairs of films rightly, and wrongly makes nitride faster than silica in dilute HF, and Ge slower than Si in H₂O₂.", "The continuum alone hydrates a small ion too weakly, so with few waters the separate reactants lie too high, by tens of kJ/mol where there are none, and the levels above them are too low. The barrier can still be much higher, with so little water to carry a proton or hydrate the group that leaves."], "members": [{"member": "SiF₃–OSiH₃", "note": "Associative.", "ωB97M-V": 60.7, "PBE0-D3(BJ)": 62.0, "r²SCAN-D4": 55.0, "LC-ωPBE-D3(BJ)": 60.0, "CCSD(T)": 70.4, "ωB97M-V in C-PCM": 62.4}, {"member": "SiF₃–NHSiH₃", "note": "Associative.", "ωB97M-V": 39.3, "PBE0-D3(BJ)": 38.4, "r²SCAN-D4": 32.7, "LC-ωPBE-D3(BJ)": 37.7, "CCSD(T)": 45.7, "ωB97M-V in C-PCM": 42.4}, {"member": "SiF₃–N(SiH₃)₂", "note": "Associative.", "ωB97M-V": 52.3, "PBE0-D3(BJ)": 51.5, "r²SCAN-D4": 43.6, "LC-ωPBE-D3(BJ)": 49.0, "CCSD(T)": 60.1, "ωB97M-V in C-PCM": 54.6}], "agreement": {"margin": 4.0, "all methods": {"on_each_member's_sign": {"agree": 3, "disagree": 0}, "on_each_pair's_order": {"agree": 3, "disagree": 0}}, "PBE0-D3(BJ) against ωB97M-V": {"on_each_member's_sign": {"agree": 3, "disagree": 0}, "on_each_pair's_order": {"agree": 3, "disagree": 0}, "mean_difference": -0.133, "mean_absolute_difference_as_percent_of_the_mean_size": 2.0, "mean_absolute_difference_in_changes_between_members_as_percent_of_their_mean_size": 10.3}, "r²SCAN-D4 against ωB97M-V": {"on_each_member's_sign": {"agree": 3, "disagree": 0}, "on_each_pair's_order": {"agree": 3, "disagree": 0}, "mean_difference": -7.0, "mean_absolute_difference_as_percent_of_the_mean_size": 13.8, "mean_absolute_difference_in_changes_between_members_as_percent_of_their_mean_size": 14.0}, "LC-ωPBE-D3(BJ) against ωB97M-V": {"on_each_member's_sign": {"agree": 3, "disagree": 0}, "on_each_pair's_order": {"agree": 3, "disagree": 0}, "mean_difference": -1.87, "mean_absolute_difference_as_percent_of_the_mean_size": 3.7, "mean_absolute_difference_in_changes_between_members_as_percent_of_their_mean_size": 12.1}, "CCSD(T) against ωB97M-V": {"on_each_member's_sign": {"agree": 3, "disagree": 0}, "on_each_pair's_order": {"agree": 3, "disagree": 0}, "mean_difference": 7.97, "mean_absolute_difference_as_percent_of_the_mean_size": 15.7, "mean_absolute_difference_in_changes_between_members_as_percent_of_their_mean_size": 15.4}, "ωB97M-V in C-PCM against ωB97M-V": {"on_each_member's_sign": {"agree": 3, "disagree": 0}, "on_each_pair's_order": {"agree": 3, "disagree": 0}, "mean_difference": 2.37, "mean_absolute_difference_as_percent_of_the_mean_size": 4.7, "mean_absolute_difference_in_changes_between_members_as_percent_of_their_mean_size": 6.5}}}, {"quantity": "the path's highest free energy above the separate reactants at 25 °C, in kJ/mol", "methods_and_checks": ["Each cluster is a free molecule, whose name gives the bond that breaks after a dash, or as atoms 1 and 2 of its SMILES, and one step's rate isn't a film's etch rate. The functionals' values are def2-TZVPD single points by PySCF 2.15.1, in SMD water unless another continuum is named, on B3LYP-D4's structures, which a learned potential proposed, and with B3LYP-D4's vibrations. Any CCSD(T) is Psi4 1.11's DLPNO, with MP2's correction to the basis limit and ωB97M-V's solvation. The separate reactants are the cluster alone, and the etchant with its waters, each at 1 mol/L but for water, which is pure. Every method's barrier is along the path whose top is the lowest found by ωB97M-V, though it may start from a minimum beside that path, and every method's highest free energy is on that same path, which needn't be the lowest by the other methods. These calculations missed their check against measurements. ωB97M-V's barriers are 13 kJ/mol (17%) off on average for molecules in water, and order 49 of 53 clearly different pairs rightly, but its differences are about as far off as the measured ones are large. Against films' etch rates it's 27 kJ/mol (30%) off for Si, Ge and their compounds, and 44 (54%) too low for metals' oxides. It orders only 24 of 35 clear pairs of films rightly, and wrongly makes nitride faster than silica in dilute HF, and Ge slower than Si in H₂O₂.", "The continuum alone hydrates a small ion too weakly, so with few waters the separate reactants lie too high, by tens of kJ/mol where there are none, and the levels above them are too low. The barrier can still be much higher, with so little water to carry a proton or hydrate the group that leaves."], "members": [{"member": "SiF₃–OSiH₃", "ωB97M-V": 27.2, "PBE0-D3(BJ)": 37.5, "r²SCAN-D4": 21.9, "LC-ωPBE-D3(BJ)": 36.2, "CCSD(T)": 37.2, "ωB97M-V in C-PCM": 31.2}, {"member": "SiF₃–NHSiH₃", "ωB97M-V": 14.9, "PBE0-D3(BJ)": 17.0, "r²SCAN-D4": 11.7, "LC-ωPBE-D3(BJ)": 20.0, "CCSD(T)": 16.0, "ωB97M-V in C-PCM": 15.6}, {"member": "SiF₃–N(SiH₃)₂", "ωB97M-V": 26.4, "PBE0-D3(BJ)": 29.0, "r²SCAN-D4": 23.9, "LC-ωPBE-D3(BJ)": 29.8, "CCSD(T)": 28.0, "ωB97M-V in C-PCM": 28.7}], "agreement": {"margin": 4.0, "all methods": {"on_each_member's_sign": {"agree": 3, "disagree": 0}, "on_each_pair's_order": {"agree": 2, "disagree": 0, "too_close_to_tell": 1}}, "PBE0-D3(BJ) against ωB97M-V": {"on_each_member's_sign": {"agree": 3, "disagree": 0}, "on_each_pair's_order": {"agree": 2, "disagree": 0, "too_close_to_tell": 1}, "mean_difference": 5.0, "mean_absolute_difference_as_percent_of_the_mean_size": 21.9, "mean_absolute_difference_in_changes_between_members_as_percent_of_their_mean_size": 66.7}, "r²SCAN-D4 against ωB97M-V": {"on_each_member's_sign": {"agree": 3, "disagree": 0}, "on_each_pair's_order": {"agree": 2, "disagree": 0, "too_close_to_tell": 1}, "mean_difference": -3.67, "mean_absolute_difference_as_percent_of_the_mean_size": 16.1, "mean_absolute_difference_in_changes_between_members_as_percent_of_their_mean_size": 22.8}, "LC-ωPBE-D3(BJ) against ωB97M-V": {"on_each_member's_sign": {"agree": 3, "disagree": 0}, "on_each_pair's_order": {"agree": 2, "disagree": 0, "too_close_to_tell": 1}, "mean_difference": 5.83, "mean_absolute_difference_as_percent_of_the_mean_size": 25.5, "mean_absolute_difference_in_changes_between_members_as_percent_of_their_mean_size": 45.5}, "CCSD(T) against ωB97M-V": {"on_each_member's_sign": {"agree": 3, "disagree": 0}, "on_each_pair's_order": {"agree": 2, "disagree": 0, "too_close_to_tell": 1}, "mean_difference": 4.23, "mean_absolute_difference_as_percent_of_the_mean_size": 18.5, "mean_absolute_difference_in_changes_between_members_as_percent_of_their_mean_size": 72.4}, "ωB97M-V in C-PCM against ωB97M-V": {"on_each_member's_sign": {"agree": 3, "disagree": 0}, "on_each_pair's_order": {"agree": 2, "disagree": 0, "too_close_to_tell": 1}, "mean_difference": 2.33, "mean_absolute_difference_as_percent_of_the_mean_size": 10.2, "mean_absolute_difference_in_changes_between_members_as_percent_of_their_mean_size": 26.8}}}]}